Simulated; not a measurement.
{"series": "Thermal ALD from Ti(CH3CH(CH3)O)4 and SiH3N(CH3)2", "what_changes": "the film or its face", "about": "These values are gathered from the members' own records, and the series may have further members that aren't given here. A pair of members is compared in the methods that have both. The methods disagree on it if two put it in opposite orders, each by more than any stated margin, and it's otherwise too close to tell if one is within that margin. Signs are counted likewise. A percentage is null where the mean size is within the margin. Agreement between methods doesn't show that they're right.", "quantities": [{"quantity": "the lowest temperature at which the precursor by itself goes on depositing its metal, or a carbide, nitride, oxide or phosphide of it, in K", "methods_and_checks": ["Our own mean-field simulations of thermal ALD on one face of the film, every 25 °C from 50 to 650 °C, with rate constants from plane-wave DFT: rev-vdW-DF2's structures and vibrations, and each functional's single points. Doses are 10 Pa of the precursor for 2 s and 100 Pa of each co-reactant for 10 s. optB88-vdW is close kin to rev-vdW-DF2, and RPBE has no dispersion, which can give a molecule a false barrier to landing. The model has only the film's own surface and buries free carbon only where a quantity says so, so it can miss the decomposition that ends a real window. It assumes that by-products never return, so that an uphill cycle can run, that a dose of Si or B limits itself, and that just one layer of a compound film can react in a cycle, and mixes freely. It also assumes that H and a co-reactant's own species don't crowd the precursor's, though in DFT's layers they do. Many windows rest on that, so a note gives rev-vdW-DF2's value with shared crowding where it differs. Each cycle has its own list of steps, whose choice can change a carbon-bearing precursor's growth hundreds of times, and decide whether there is any. A full layer can jam, since a step's products need their whole size in it, which can give a false lack of growth. Growth can be very sensitive to those sizes: making one residue 7% smaller cut one cycle's a hundredfold, and giving fragments that differ only in H their own sizes, in place of one, moved some onsets by over 200 K, in several functionals alike. Growth counts as the film's where it's near its composition, the precursor doesn't go on depositing with its residues, and no one foreign solid stays favoured, with over one atom a nm² of its foreign elements on the face, through all the doses (in unlimited growth, the precursor's) of the last cycle, or of most of the last ones where they swing. One usually is after some dose, so a real film may be impure. Growth doesn't count as self-limited where a longer dose of the precursor, or of a co-reactant with Al or Zn, was found to raise the deposit steeply, to several layers. All four functionals put every checked deposition from a halide, a carbonyl or RuO4 too far uphill, by about half of its enthalpy's mean size, so a lack of growth, or etching, may be false even where they agree. This model missed our pass mark against published processes (70% of each outcome right, and temperatures within 50 K, better than guessing their median and 75% in order). So did an earlier version, whose cases guided its changes. It ran at its own doses, on flat faces, and is fitted to no case, but wasn't built blind to any. Growth counted, self-limited or not, at any temperature that the paper tried, unless one foreign solid stayed favoured. The figures are rev-vdW-DF2's. Its new cases are too few for a pass. Of 6 processes that grew the metal, it grew it in 3, but all of those are just old cases with one more dose. In 6 that grew an oxide or a nitride, it grew no metal, but nothing else either. For 7 precursors, its temperatures of decomposition were a mean 219 K from the published ones (42% of the absolute temperature; +162 K with its sign), or 120 K (23%; +40 K) if their carbon can become graphite, against 85 K for guessing their median. Many of the published ones are only upper bounds, and one is disputed. On the old cases, which are no test of the changes, it grew the metal in 19 of the 24 that did (RPBE in 4, and rev-vdW-DF2 in 2 if every adsorbate crowds every other), and wrongly in 3 of the 11 that didn't. It was off by 78 K (16%; +58 K) in 18 lowest reported temperatures of growth, against 47 K for guessing, and by 267 K (50%; +255 K) in 8 of decomposition, or 126 K (24%; +37 K) with graphite, against 86 K. Temperatures outside 50 to 650 °C count as those ends, and without graphite 9 of the 15 precursors didn't decompose below 650 °C. Most of the processes that grew the metal burn the ligands of Ru, Rh or Ir, and none confirms the model's growth from a chloride, or of a silicide or an aluminide. The model also missed our pass mark on published processes for Co, Cu, Ni, Pt, W and four nitrides, with no silicide or aluminide among them. They were listed beforehand, but the model was then changed after runs on closely related cycles, and a few weren't calculated. In rev-vdW-DF2 it grew the metal in 13 of 15 that did (7 if every adsorbate crowds every other, and 4 in RPBE), though two of those were only a Cu precursor's own decomposition. The count stayed at 13 until more of nitrogen's steps were added, which made it 14, but that came after these results had been seen, so the gain is no test. It grew the metal in just 2 of 12 more that had been set aside as poorer tests. It grew a conducting nitride in 2 of 10 that did, and only from 450 °C. Of 28 that gave an oxide, another nitride or nothing, it wrongly grew the conductor in 11 (4 with that crowding), and nothing in 14. With O₂ or O₃ as the only co-reactant, all 12 processes of Co, Cu, Ni and W really gave oxides, but it gave the metal in 7. It was off by a mean 122 K (23% of the absolute temperature; +89 K with its sign) in 11 lowest reported temperatures of growth, most of all on the nitrides, against 79 K for guessing their median. In 11 temperatures of decomposition, many only bounds and none on Cu or Ni, it was off by 264 K (51%; +264 K), or 135 K (26%; +84 K) with graphite, against 66 K. Those figures count as 650 °C the 2 that didn't grow below that, and the 7 that didn't decompose (1 with graphite)."], "members": [{"member": "C49-TiSi₂(021)", "note": "No temperature can be given in RPBE. With shared crowding, 648 K. Any metal from the precursor by itself grows at this compound face's rates, though it would soon cover the face, so such growth may be false. The precursor's carbon has no sink in the model's main runs, so any that stays shuts the face, and limits the growth by assumption. A lack of deposition by the precursor alone, or a window's upper end, is therefore no sign that it's stable. In the other limit, if its carbon can also become graphite with no barrier, which may be too easy, the precursor alone first goes on depositing at 200 °C in rev-vdW-DF2. Only bare C atoms and chains become graphite, so any other fragments can jam the face, and delay that by over 100 K.", "rev-vdW-DF2": 598.0, "r²SCAN+rVV10": 648.0, "optB88-vdW": 698.0}, {"member": "C54-TiSi₂(111)", "note": "No temperature can be given in rev-vdW-DF2, r²SCAN+rVV10, optB88-vdW and RPBE. The precursor's carbon has no sink in the model's main runs, so any that stays shuts the face, and limits the growth by assumption. A lack of deposition by the precursor alone, or a window's upper end, is therefore no sign that it's stable. In the other limit, if its carbon can also become graphite with no barrier, which may be too easy, the precursor alone first goes on depositing at 650 °C in rev-vdW-DF2. Only bare C atoms and chains become graphite, so any other fragments can jam the face, and delay that by over 100 K. Near or below the simulated amounts of O*, DFT's layers rebuild the face or react, so their saturation is unsure, and a real face may go on reacting."}, {"member": "C54-TiSi₂(131)", "note": "No temperature can be given in rev-vdW-DF2 and r²SCAN+rVV10. With shared crowding, 823 K. Any metal from the precursor by itself grows at this compound face's rates, though it would soon cover the face, so such growth may be false. The precursor's carbon has no sink in the model's main runs, so any that stays shuts the face, and limits the growth by assumption. A lack of deposition by the precursor alone, or a window's upper end, is therefore no sign that it's stable. In the other limit, if its carbon can also become graphite with no barrier, which may be too easy, the precursor alone first goes on depositing at 300 °C in rev-vdW-DF2. Only bare C atoms and chains become graphite, so any other fragments can jam the face, and delay that by over 100 K.", "optB88-vdW": 898.0, "RPBE": 573.0}, {"member": "Ti₅Si₃(0001)", "note": "No temperature can be given in rev-vdW-DF2, r²SCAN+rVV10, optB88-vdW and RPBE. The precursor's carbon has no sink in the model's main runs, so any that stays shuts the face, and limits the growth by assumption. A lack of deposition by the precursor alone, or a window's upper end, is therefore no sign that it's stable. In the other limit, if its carbon can also become graphite with no barrier, which may be too easy, the precursor alone still stops up to 650 °C in rev-vdW-DF2. Other residues, or fragments that don't reach bare C, can still shut the face, so that is no sign of stability either."}]}, {"quantity": "the lowest temperature at which one dose of the precursor by itself leaves a C atom a nm² in broken ligands, in K", "methods_and_checks": ["Our own mean-field simulations of thermal ALD on one face of the film, every 25 °C from 50 to 650 °C, with rate constants from plane-wave DFT: rev-vdW-DF2's structures and vibrations, and each functional's single points. Doses are 10 Pa of the precursor for 2 s and 100 Pa of each co-reactant for 10 s. optB88-vdW is close kin to rev-vdW-DF2, and RPBE has no dispersion, which can give a molecule a false barrier to landing. The model has only the film's own surface and buries free carbon only where a quantity says so, so it can miss the decomposition that ends a real window. It assumes that by-products never return, so that an uphill cycle can run, that a dose of Si or B limits itself, and that just one layer of a compound film can react in a cycle, and mixes freely. It also assumes that H and a co-reactant's own species don't crowd the precursor's, though in DFT's layers they do. Many windows rest on that, so a note gives rev-vdW-DF2's value with shared crowding where it differs. Each cycle has its own list of steps, whose choice can change a carbon-bearing precursor's growth hundreds of times, and decide whether there is any. A full layer can jam, since a step's products need their whole size in it, which can give a false lack of growth. Growth can be very sensitive to those sizes: making one residue 7% smaller cut one cycle's a hundredfold, and giving fragments that differ only in H their own sizes, in place of one, moved some onsets by over 200 K, in several functionals alike. Growth counts as the film's where it's near its composition, the precursor doesn't go on depositing with its residues, and no one foreign solid stays favoured, with over one atom a nm² of its foreign elements on the face, through all the doses (in unlimited growth, the precursor's) of the last cycle, or of most of the last ones where they swing. One usually is after some dose, so a real film may be impure. Growth doesn't count as self-limited where a longer dose of the precursor, or of a co-reactant with Al or Zn, was found to raise the deposit steeply, to several layers. All four functionals put every checked deposition from a halide, a carbonyl or RuO4 too far uphill, by about half of its enthalpy's mean size, so a lack of growth, or etching, may be false even where they agree. This model missed our pass mark against published processes (70% of each outcome right, and temperatures within 50 K, better than guessing their median and 75% in order). So did an earlier version, whose cases guided its changes. It ran at its own doses, on flat faces, and is fitted to no case, but wasn't built blind to any. Growth counted, self-limited or not, at any temperature that the paper tried, unless one foreign solid stayed favoured. The figures are rev-vdW-DF2's. Its new cases are too few for a pass. Of 6 processes that grew the metal, it grew it in 3, but all of those are just old cases with one more dose. In 6 that grew an oxide or a nitride, it grew no metal, but nothing else either. For 7 precursors, its temperatures of decomposition were a mean 219 K from the published ones (42% of the absolute temperature; +162 K with its sign), or 120 K (23%; +40 K) if their carbon can become graphite, against 85 K for guessing their median. Many of the published ones are only upper bounds, and one is disputed. On the old cases, which are no test of the changes, it grew the metal in 19 of the 24 that did (RPBE in 4, and rev-vdW-DF2 in 2 if every adsorbate crowds every other), and wrongly in 3 of the 11 that didn't. It was off by 78 K (16%; +58 K) in 18 lowest reported temperatures of growth, against 47 K for guessing, and by 267 K (50%; +255 K) in 8 of decomposition, or 126 K (24%; +37 K) with graphite, against 86 K. Temperatures outside 50 to 650 °C count as those ends, and without graphite 9 of the 15 precursors didn't decompose below 650 °C. Most of the processes that grew the metal burn the ligands of Ru, Rh or Ir, and none confirms the model's growth from a chloride, or of a silicide or an aluminide. The model also missed our pass mark on published processes for Co, Cu, Ni, Pt, W and four nitrides, with no silicide or aluminide among them. They were listed beforehand, but the model was then changed after runs on closely related cycles, and a few weren't calculated. In rev-vdW-DF2 it grew the metal in 13 of 15 that did (7 if every adsorbate crowds every other, and 4 in RPBE), though two of those were only a Cu precursor's own decomposition. The count stayed at 13 until more of nitrogen's steps were added, which made it 14, but that came after these results had been seen, so the gain is no test. It grew the metal in just 2 of 12 more that had been set aside as poorer tests. It grew a conducting nitride in 2 of 10 that did, and only from 450 °C. Of 28 that gave an oxide, another nitride or nothing, it wrongly grew the conductor in 11 (4 with that crowding), and nothing in 14. With O₂ or O₃ as the only co-reactant, all 12 processes of Co, Cu, Ni and W really gave oxides, but it gave the metal in 7. It was off by a mean 122 K (23% of the absolute temperature; +89 K with its sign) in 11 lowest reported temperatures of growth, most of all on the nitrides, against 79 K for guessing their median. In 11 temperatures of decomposition, many only bounds and none on Cu or Ni, it was off by 264 K (51%; +264 K), or 135 K (26%; +84 K) with graphite, against 66 K. Those figures count as 650 °C the 2 that didn't grow below that, and the 7 that didn't decompose (1 with graphite)."], "members": [{"member": "C49-TiSi₂(021)", "note": "None up to 923 K in RPBE. Any metal from the precursor by itself grows at this compound face's rates, though it would soon cover the face, so such growth may be false. The precursor's carbon has no sink in the model's main runs, so any that stays shuts the face, and limits the growth by assumption. A lack of deposition by the precursor alone, or a window's upper end, is therefore no sign that it's stable. In the other limit, if its carbon can also become graphite with no barrier, which may be too easy, the precursor alone first goes on depositing at 200 °C in rev-vdW-DF2. Only bare C atoms and chains become graphite, so any other fragments can jam the face, and delay that by over 100 K.", "rev-vdW-DF2": 398.0, "r²SCAN+rVV10": 448.0, "optB88-vdW": 448.0}, {"member": "C54-TiSi₂(111)", "note": "None up to 923 K in RPBE. With shared crowding, 398 K. The precursor's carbon has no sink in the model's main runs, so any that stays shuts the face, and limits the growth by assumption. A lack of deposition by the precursor alone, or a window's upper end, is therefore no sign that it's stable. In the other limit, if its carbon can also become graphite with no barrier, which may be too easy, the precursor alone first goes on depositing at 650 °C in rev-vdW-DF2. Only bare C atoms and chains become graphite, so any other fragments can jam the face, and delay that by over 100 K. Near or below the simulated amounts of O*, DFT's layers rebuild the face or react, so their saturation is unsure, and a real face may go on reacting.", "rev-vdW-DF2": 373.0, "r²SCAN+rVV10": 398.0, "optB88-vdW": 398.0}, {"member": "C54-TiSi₂(131)", "note": "Perhaps lower in rev-vdW-DF2, r²SCAN+rVV10 and optB88-vdW. With shared crowding, 498 K. Any metal from the precursor by itself grows at this compound face's rates, though it would soon cover the face, so such growth may be false. The precursor's carbon has no sink in the model's main runs, so any that stays shuts the face, and limits the growth by assumption. A lack of deposition by the precursor alone, or a window's upper end, is therefore no sign that it's stable. In the other limit, if its carbon can also become graphite with no barrier, which may be too easy, the precursor alone first goes on depositing at 300 °C in rev-vdW-DF2. Only bare C atoms and chains become graphite, so any other fragments can jam the face, and delay that by over 100 K.", "rev-vdW-DF2": 323.0, "r²SCAN+rVV10": 323.0, "optB88-vdW": 323.0, "RPBE": 648.0}, {"member": "Ti₅Si₃(0001)", "note": "None up to 923 K in RPBE. Perhaps lower in rev-vdW-DF2, r²SCAN+rVV10 and optB88-vdW. The precursor's carbon has no sink in the model's main runs, so any that stays shuts the face, and limits the growth by assumption. A lack of deposition by the precursor alone, or a window's upper end, is therefore no sign that it's stable. In the other limit, if its carbon can also become graphite with no barrier, which may be too easy, the precursor alone still stops up to 650 °C in rev-vdW-DF2. Other residues, or fragments that don't reach bare C, can still shut the face, so that is no sign of stability either.", "rev-vdW-DF2": 323.0, "r²SCAN+rVV10": 323.0, "optB88-vdW": 323.0}], "agreement": {"margin": 25.0, "all methods but RPBE": {"on_each_member's_sign": {"agree": 4, "disagree": 0}, "on_each_pair's_order": {"agree": 4, "disagree": 0, "too_close_to_tell": 2}}, "all methods": {"on_each_member's_sign": {"agree": 4, "disagree": 0}, "on_each_pair's_order": {"agree": 4, "disagree": 0, "too_close_to_tell": 2}}, "r²SCAN+rVV10 against rev-vdW-DF2": {"on_each_member's_sign": {"agree": 4, "disagree": 0}, "on_each_pair's_order": {"agree": 4, "disagree": 0, "too_close_to_tell": 2}, "mean_difference": 18.8, "mean_absolute_difference_as_percent_of_the_mean_size": 5.3, "mean_absolute_difference_in_changes_between_members_as_percent_of_their_mean_size": 63.6}, "optB88-vdW against rev-vdW-DF2": {"on_each_member's_sign": {"agree": 4, "disagree": 0}, "on_each_pair's_order": {"agree": 4, "disagree": 0, "too_close_to_tell": 2}, "mean_difference": 18.8, "mean_absolute_difference_as_percent_of_the_mean_size": 5.3, "mean_absolute_difference_in_changes_between_members_as_percent_of_their_mean_size": 63.6}}}, {"quantity": "the lowest temperature at which the precursor by itself goes on depositing if its carbon can also become graphite with no barrier, in K", "methods_and_checks": ["Our own mean-field simulations of thermal ALD on one face of the film, every 25 °C from 50 to 650 °C, with rate constants from plane-wave DFT: rev-vdW-DF2's structures and vibrations, and each functional's single points. Doses are 10 Pa of the precursor for 2 s and 100 Pa of each co-reactant for 10 s. optB88-vdW is close kin to rev-vdW-DF2, and RPBE has no dispersion, which can give a molecule a false barrier to landing. The model has only the film's own surface and buries free carbon only where a quantity says so, so it can miss the decomposition that ends a real window. It assumes that by-products never return, so that an uphill cycle can run, that a dose of Si or B limits itself, and that just one layer of a compound film can react in a cycle, and mixes freely. It also assumes that H and a co-reactant's own species don't crowd the precursor's, though in DFT's layers they do. Many windows rest on that, so a note gives rev-vdW-DF2's value with shared crowding where it differs. Each cycle has its own list of steps, whose choice can change a carbon-bearing precursor's growth hundreds of times, and decide whether there is any. A full layer can jam, since a step's products need their whole size in it, which can give a false lack of growth. Growth can be very sensitive to those sizes: making one residue 7% smaller cut one cycle's a hundredfold, and giving fragments that differ only in H their own sizes, in place of one, moved some onsets by over 200 K, in several functionals alike. Growth counts as the film's where it's near its composition, the precursor doesn't go on depositing with its residues, and no one foreign solid stays favoured, with over one atom a nm² of its foreign elements on the face, through all the doses (in unlimited growth, the precursor's) of the last cycle, or of most of the last ones where they swing. One usually is after some dose, so a real film may be impure. Growth doesn't count as self-limited where a longer dose of the precursor, or of a co-reactant with Al or Zn, was found to raise the deposit steeply, to several layers. All four functionals put every checked deposition from a halide, a carbonyl or RuO4 too far uphill, by about half of its enthalpy's mean size, so a lack of growth, or etching, may be false even where they agree. This model missed our pass mark against published processes (70% of each outcome right, and temperatures within 50 K, better than guessing their median and 75% in order). So did an earlier version, whose cases guided its changes. It ran at its own doses, on flat faces, and is fitted to no case, but wasn't built blind to any. Growth counted, self-limited or not, at any temperature that the paper tried, unless one foreign solid stayed favoured. The figures are rev-vdW-DF2's. Its new cases are too few for a pass. Of 6 processes that grew the metal, it grew it in 3, but all of those are just old cases with one more dose. In 6 that grew an oxide or a nitride, it grew no metal, but nothing else either. For 7 precursors, its temperatures of decomposition were a mean 219 K from the published ones (42% of the absolute temperature; +162 K with its sign), or 120 K (23%; +40 K) if their carbon can become graphite, against 85 K for guessing their median. Many of the published ones are only upper bounds, and one is disputed. On the old cases, which are no test of the changes, it grew the metal in 19 of the 24 that did (RPBE in 4, and rev-vdW-DF2 in 2 if every adsorbate crowds every other), and wrongly in 3 of the 11 that didn't. It was off by 78 K (16%; +58 K) in 18 lowest reported temperatures of growth, against 47 K for guessing, and by 267 K (50%; +255 K) in 8 of decomposition, or 126 K (24%; +37 K) with graphite, against 86 K. Temperatures outside 50 to 650 °C count as those ends, and without graphite 9 of the 15 precursors didn't decompose below 650 °C. Most of the processes that grew the metal burn the ligands of Ru, Rh or Ir, and none confirms the model's growth from a chloride, or of a silicide or an aluminide. The model also missed our pass mark on published processes for Co, Cu, Ni, Pt, W and four nitrides, with no silicide or aluminide among them. They were listed beforehand, but the model was then changed after runs on closely related cycles, and a few weren't calculated. In rev-vdW-DF2 it grew the metal in 13 of 15 that did (7 if every adsorbate crowds every other, and 4 in RPBE), though two of those were only a Cu precursor's own decomposition. The count stayed at 13 until more of nitrogen's steps were added, which made it 14, but that came after these results had been seen, so the gain is no test. It grew the metal in just 2 of 12 more that had been set aside as poorer tests. It grew a conducting nitride in 2 of 10 that did, and only from 450 °C. Of 28 that gave an oxide, another nitride or nothing, it wrongly grew the conductor in 11 (4 with that crowding), and nothing in 14. With O₂ or O₃ as the only co-reactant, all 12 processes of Co, Cu, Ni and W really gave oxides, but it gave the metal in 7. It was off by a mean 122 K (23% of the absolute temperature; +89 K with its sign) in 11 lowest reported temperatures of growth, most of all on the nitrides, against 79 K for guessing their median. In 11 temperatures of decomposition, many only bounds and none on Cu or Ni, it was off by 264 K (51%; +264 K), or 135 K (26%; +84 K) with graphite, against 66 K. Those figures count as 650 °C the 2 that didn't grow below that, and the 7 that didn't decompose (1 with graphite)."], "members": [{"member": "C49-TiSi₂(021)", "note": "No temperature can be given in RPBE. With shared crowding, 498 K. Any metal from the precursor by itself grows at this compound face's rates, though it would soon cover the face, so such growth may be false. The precursor's carbon has no sink in the model's main runs, so any that stays shuts the face, and limits the growth by assumption. A lack of deposition by the precursor alone, or a window's upper end, is therefore no sign that it's stable. In the other limit, if its carbon can also become graphite with no barrier, which may be too easy, the precursor alone first goes on depositing at 200 °C in rev-vdW-DF2. Only bare C atoms and chains become graphite, so any other fragments can jam the face, and delay that by over 100 K.", "rev-vdW-DF2": 473.0, "r²SCAN+rVV10": 523.0, "optB88-vdW": 498.0}, {"member": "C54-TiSi₂(111)", "note": "No temperature can be given in r²SCAN+rVV10, optB88-vdW and RPBE. With shared crowding, none. The precursor's carbon has no sink in the model's main runs, so any that stays shuts the face, and limits the growth by assumption. A lack of deposition by the precursor alone, or a window's upper end, is therefore no sign that it's stable. In the other limit, if its carbon can also become graphite with no barrier, which may be too easy, the precursor alone first goes on depositing at 650 °C in rev-vdW-DF2. Only bare C atoms and chains become graphite, so any other fragments can jam the face, and delay that by over 100 K. Near or below the simulated amounts of O*, DFT's layers rebuild the face or react, so their saturation is unsure, and a real face may go on reacting.", "rev-vdW-DF2": 923.0}, {"member": "C54-TiSi₂(131)", "note": "Any metal from the precursor by itself grows at this compound face's rates, though it would soon cover the face, so such growth may be false. The precursor's carbon has no sink in the model's main runs, so any that stays shuts the face, and limits the growth by assumption. A lack of deposition by the precursor alone, or a window's upper end, is therefore no sign that it's stable. In the other limit, if its carbon can also become graphite with no barrier, which may be too easy, the precursor alone first goes on depositing at 300 °C in rev-vdW-DF2. Only bare C atoms and chains become graphite, so any other fragments can jam the face, and delay that by over 100 K.", "rev-vdW-DF2": 573.0, "r²SCAN+rVV10": 723.0, "optB88-vdW": 548.0, "RPBE": 523.0}, {"member": "Ti₅Si₃(0001)", "note": "No temperature can be given in rev-vdW-DF2, r²SCAN+rVV10, optB88-vdW and RPBE. The precursor's carbon has no sink in the model's main runs, so any that stays shuts the face, and limits the growth by assumption. A lack of deposition by the precursor alone, or a window's upper end, is therefore no sign that it's stable. In the other limit, if its carbon can also become graphite with no barrier, which may be too easy, the precursor alone still stops up to 650 °C in rev-vdW-DF2. Other residues, or fragments that don't reach bare C, can still shut the face, so that is no sign of stability either."}], "agreement": {"margin": 25.0, "all methods but RPBE": {"on_each_member's_sign": {"agree": 2, "disagree": 0}, "on_each_pair's_order": {"agree": 1, "disagree": 0}}, "all methods": {"on_each_member's_sign": {"agree": 2, "disagree": 0}, "on_each_pair's_order": {"agree": 1, "disagree": 0}}, "r²SCAN+rVV10 against rev-vdW-DF2": {"on_each_member's_sign": {"agree": 2, "disagree": 0}, "on_each_pair's_order": {"agree": 1, "disagree": 0}, "mean_difference": 100.0, "mean_absolute_difference_as_percent_of_the_mean_size": 19.1, "mean_absolute_difference_in_changes_between_members_as_percent_of_their_mean_size": 100.0}, "optB88-vdW against rev-vdW-DF2": {"on_each_member's_sign": {"agree": 2, "disagree": 0}, "on_each_pair's_order": {"agree": 1, "disagree": 0}, "mean_difference": 0.0, "mean_absolute_difference_as_percent_of_the_mean_size": 4.8, "mean_absolute_difference_in_changes_between_members_as_percent_of_their_mean_size": 50.0}}}, {"quantity": "the width of the film's window of self-limited growth up to 400 °C, in K (25 for each temperature in it)", "methods_and_checks": ["Our own mean-field simulations of thermal ALD on one face of the film, every 25 °C from 50 to 650 °C, with rate constants from plane-wave DFT: rev-vdW-DF2's structures and vibrations, and each functional's single points. Doses are 10 Pa of the precursor for 2 s and 100 Pa of each co-reactant for 10 s. optB88-vdW is close kin to rev-vdW-DF2, and RPBE has no dispersion, which can give a molecule a false barrier to landing. The model has only the film's own surface and buries free carbon only where a quantity says so, so it can miss the decomposition that ends a real window. It assumes that by-products never return, so that an uphill cycle can run, that a dose of Si or B limits itself, and that just one layer of a compound film can react in a cycle, and mixes freely. It also assumes that H and a co-reactant's own species don't crowd the precursor's, though in DFT's layers they do. Many windows rest on that, so a note gives rev-vdW-DF2's value with shared crowding where it differs. Each cycle has its own list of steps, whose choice can change a carbon-bearing precursor's growth hundreds of times, and decide whether there is any. A full layer can jam, since a step's products need their whole size in it, which can give a false lack of growth. Growth can be very sensitive to those sizes: making one residue 7% smaller cut one cycle's a hundredfold, and giving fragments that differ only in H their own sizes, in place of one, moved some onsets by over 200 K, in several functionals alike. Growth counts as the film's where it's near its composition, the precursor doesn't go on depositing with its residues, and no one foreign solid stays favoured, with over one atom a nm² of its foreign elements on the face, through all the doses (in unlimited growth, the precursor's) of the last cycle, or of most of the last ones where they swing. One usually is after some dose, so a real film may be impure. Growth doesn't count as self-limited where a longer dose of the precursor, or of a co-reactant with Al or Zn, was found to raise the deposit steeply, to several layers. All four functionals put every checked deposition from a halide, a carbonyl or RuO4 too far uphill, by about half of its enthalpy's mean size, so a lack of growth, or etching, may be false even where they agree. This model missed our pass mark against published processes (70% of each outcome right, and temperatures within 50 K, better than guessing their median and 75% in order). So did an earlier version, whose cases guided its changes. It ran at its own doses, on flat faces, and is fitted to no case, but wasn't built blind to any. Growth counted, self-limited or not, at any temperature that the paper tried, unless one foreign solid stayed favoured. The figures are rev-vdW-DF2's. Its new cases are too few for a pass. Of 6 processes that grew the metal, it grew it in 3, but all of those are just old cases with one more dose. In 6 that grew an oxide or a nitride, it grew no metal, but nothing else either. For 7 precursors, its temperatures of decomposition were a mean 219 K from the published ones (42% of the absolute temperature; +162 K with its sign), or 120 K (23%; +40 K) if their carbon can become graphite, against 85 K for guessing their median. Many of the published ones are only upper bounds, and one is disputed. On the old cases, which are no test of the changes, it grew the metal in 19 of the 24 that did (RPBE in 4, and rev-vdW-DF2 in 2 if every adsorbate crowds every other), and wrongly in 3 of the 11 that didn't. It was off by 78 K (16%; +58 K) in 18 lowest reported temperatures of growth, against 47 K for guessing, and by 267 K (50%; +255 K) in 8 of decomposition, or 126 K (24%; +37 K) with graphite, against 86 K. Temperatures outside 50 to 650 °C count as those ends, and without graphite 9 of the 15 precursors didn't decompose below 650 °C. Most of the processes that grew the metal burn the ligands of Ru, Rh or Ir, and none confirms the model's growth from a chloride, or of a silicide or an aluminide. The model also missed our pass mark on published processes for Co, Cu, Ni, Pt, W and four nitrides, with no silicide or aluminide among them. They were listed beforehand, but the model was then changed after runs on closely related cycles, and a few weren't calculated. In rev-vdW-DF2 it grew the metal in 13 of 15 that did (7 if every adsorbate crowds every other, and 4 in RPBE), though two of those were only a Cu precursor's own decomposition. The count stayed at 13 until more of nitrogen's steps were added, which made it 14, but that came after these results had been seen, so the gain is no test. It grew the metal in just 2 of 12 more that had been set aside as poorer tests. It grew a conducting nitride in 2 of 10 that did, and only from 450 °C. Of 28 that gave an oxide, another nitride or nothing, it wrongly grew the conductor in 11 (4 with that crowding), and nothing in 14. With O₂ or O₃ as the only co-reactant, all 12 processes of Co, Cu, Ni and W really gave oxides, but it gave the metal in 7. It was off by a mean 122 K (23% of the absolute temperature; +89 K with its sign) in 11 lowest reported temperatures of growth, most of all on the nitrides, against 79 K for guessing their median. In 11 temperatures of decomposition, many only bounds and none on Cu or Ni, it was off by 264 K (51%; +264 K), or 135 K (26%; +84 K) with graphite, against 66 K. Those figures count as 650 °C the 2 that didn't grow below that, and the 7 that didn't decompose (1 with graphite)."], "members": [{"member": "C49-TiSi₂(021)", "note": "Any metal from the precursor by itself grows at this compound face's rates, though it would soon cover the face, so such growth may be false. The precursor's carbon has no sink in the model's main runs, so any that stays shuts the face, and limits the growth by assumption. A lack of deposition by the precursor alone, or a window's upper end, is therefore no sign that it's stable. In the other limit, if its carbon can also become graphite with no barrier, which may be too easy, the precursor alone first goes on depositing at 200 °C in rev-vdW-DF2. Only bare C atoms and chains become graphite, so any other fragments can jam the face, and delay that by over 100 K.", "rev-vdW-DF2": 0.0, "r²SCAN+rVV10": 0.0, "optB88-vdW": 0.0, "RPBE": 0.0}, {"member": "C54-TiSi₂(111)", "note": "The precursor's carbon has no sink in the model's main runs, so any that stays shuts the face, and limits the growth by assumption. A lack of deposition by the precursor alone, or a window's upper end, is therefore no sign that it's stable. In the other limit, if its carbon can also become graphite with no barrier, which may be too easy, the precursor alone first goes on depositing at 650 °C in rev-vdW-DF2. Only bare C atoms and chains become graphite, so any other fragments can jam the face, and delay that by over 100 K. Near or below the simulated amounts of O* and Si*, DFT's layers rebuild the face or react, so their saturation is unsure, and a real face may go on reacting.", "rev-vdW-DF2": 0.0, "r²SCAN+rVV10": 0.0, "optB88-vdW": 0.0, "RPBE": 0.0}, {"member": "C54-TiSi₂(131)", "note": "Any metal from the precursor by itself grows at this compound face's rates, though it would soon cover the face, so such growth may be false. The precursor's carbon has no sink in the model's main runs, so any that stays shuts the face, and limits the growth by assumption. A lack of deposition by the precursor alone, or a window's upper end, is therefore no sign that it's stable. In the other limit, if its carbon can also become graphite with no barrier, which may be too easy, the precursor alone first goes on depositing at 300 °C in rev-vdW-DF2. Only bare C atoms and chains become graphite, so any other fragments can jam the face, and delay that by over 100 K. Near or below the simulated amounts of Si*, DFT's layers rebuild the face or react, so their saturation is unsure, and a real face may go on reacting.", "rev-vdW-DF2": 0.0, "r²SCAN+rVV10": 0.0, "optB88-vdW": 0.0, "RPBE": 0.0}, {"member": "Ti₅Si₃(0001)", "note": "The precursor's carbon has no sink in the model's main runs, so any that stays shuts the face, and limits the growth by assumption. A lack of deposition by the precursor alone, or a window's upper end, is therefore no sign that it's stable. In the other limit, if its carbon can also become graphite with no barrier, which may be too easy, the precursor alone still stops up to 650 °C in rev-vdW-DF2. Other residues, or fragments that don't reach bare C, can still shut the face, so that is no sign of stability either.", "rev-vdW-DF2": 0.0, "r²SCAN+rVV10": 0.0, "optB88-vdW": 0.0, "RPBE": 0.0}], "agreement": {"margin": 25.0, "all methods but RPBE": {"on_each_member's_sign": {"agree": 0, "disagree": 0, "too_close_to_tell": 4}, "on_each_pair's_order": {"agree": 0, "disagree": 0, "too_close_to_tell": 6}}, "all methods": {"on_each_member's_sign": {"agree": 0, "disagree": 0, "too_close_to_tell": 4}, "on_each_pair's_order": {"agree": 0, "disagree": 0, "too_close_to_tell": 6}}, "r²SCAN+rVV10 against rev-vdW-DF2": {"on_each_member's_sign": {"agree": 0, "disagree": 0, "too_close_to_tell": 4}, "on_each_pair's_order": {"agree": 0, "disagree": 0, "too_close_to_tell": 6}, "mean_difference": 0.0, "mean_absolute_difference_as_percent_of_the_mean_size": null, "mean_absolute_difference_in_changes_between_members_as_percent_of_their_mean_size": null}, "optB88-vdW against rev-vdW-DF2": {"on_each_member's_sign": {"agree": 0, "disagree": 0, "too_close_to_tell": 4}, "on_each_pair's_order": {"agree": 0, "disagree": 0, "too_close_to_tell": 6}, "mean_difference": 0.0, "mean_absolute_difference_as_percent_of_the_mean_size": null, "mean_absolute_difference_in_changes_between_members_as_percent_of_their_mean_size": null}, "RPBE against rev-vdW-DF2": {"on_each_member's_sign": {"agree": 0, "disagree": 0, "too_close_to_tell": 4}, "on_each_pair's_order": {"agree": 0, "disagree": 0, "too_close_to_tell": 6}, "mean_difference": 0.0, "mean_absolute_difference_as_percent_of_the_mean_size": null, "mean_absolute_difference_in_changes_between_members_as_percent_of_their_mean_size": null}}}]}